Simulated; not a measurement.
{"property": "segregation of a dopant, solute or vacancy to a planar fault", "host": "ZnTe", "host_structure": "zinc-blende", "fault": "intrinsic stacking fault on (1 1 1)", "guest": "S on a site of Te, neutral", "series": ["Guests on sites of Te at the intrinsic stacking fault on (1 1 1) in zinc-blende ZnTe"], "definition": "A segregation energy is that of the cell with the guest at a site, less that with it at the reference, 13.7 Å from the fault's middle. A negative one means that the fault binds the guest. The record is for this charge alone, which needn't be the stable one.", "method": "r²SCAN, with plane waves and PAW, in a fixed periodic cell of 192 sites, in which the faults lie 28 Å apart and the guest 15.0 Å from its images. The learned potential PET-MAD, which knows no charge, relaxed 20 starts, with the guest or its neighbours pushed off each site. r²SCAN relaxed every atom, from each ideal site, shaken and without symmetry. The plane waves faded out smoothly about a cutoff of 360 eV, with Gaussian smearing of 0.01 eV, and energies are taken to zero width. The k-mesh was 2×2×1, shifted off Γ. The DFT code's search for lower electronic states ran on each final structure, and included magnetic ones. HSE06 and PBEsol repeated the main sites as single points on r²SCAN's structures, at 300 and 300 eV. The structures were scaled by 0.992 for PBEsol, which brings the pure host to that functional's own volume. There is no spin–orbit coupling, and no vibration or temperature. Neighbours are listed out to 3.23 Å, or to 1.22 times the nearest one's distance if that is more.", "known_errors": "No segregation energy has been checked against a measurement. Wider or longer cells moved ten guests' energies by 0.003 eV (3%) on average, and at most by 0.019. A search with about three times the starts, and harder shakes, changed one of 32 cases drawn at random by over 0.01 eV: an interstitial H, by 0.08. None of those guests had a lone pair.", "segregation_energy_on_the_site_nearest_the_fault's_middle_eV": {"r2SCAN": 0.017, "HSE06": 0.013, "PBEsol": 0.016}, "agreement": "The methods agree on the sign. They span 0.004, or 26% of their mean size.", "lowest_site_near_the_fault": {"height_ang": -3.99, "segregation_energy_eV": {"r2SCAN": 0.006, "HSE06": 0.006, "PBEsol": 0.006}}, "sites": [{"height_ang": -0.45, "segregation_energy_eV": {"r2SCAN": 0.017, "HSE06": 0.013, "PBEsol": 0.016}, "r2SCAN": {"without_the_guest": {"stacking": "hexagonal", "neighbours_ang": "3 Zn at 2.651, 1 Zn at 2.656", "bader_charge_e": -0.61}, "neighbours_ang": "4 Zn at 2.414", "move_off_the_site_ang": 0.01, "bader_charge_e": -0.96, "gap_on_a_mesh_that_misses_the_band_edges_eV": 2.37}}, {"height_ang": 3.1, "segregation_energy_eV": {"r2SCAN": 0.013, "HSE06": 0.009, "PBEsol": 0.011}, "r2SCAN": {"without_the_guest": {"stacking": "hexagonal", "neighbours_ang": "3 Zn at 2.649, 1 Zn at 2.655", "bader_charge_e": -0.61}, "neighbours_ang": "3 Zn at 2.411, 1 Zn at 2.416", "move_off_the_site_ang": 0.0, "bader_charge_e": -0.96, "gap_on_a_mesh_that_misses_the_band_edges_eV": 2.35}}, {"height_ang": -3.99, "segregation_energy_eV": {"r2SCAN": 0.006, "HSE06": 0.006, "PBEsol": 0.006}, "r2SCAN": {"without_the_guest": {"stacking": "cubic", "neighbours_ang": "4 Zn at 2.648", "bader_charge_e": -0.61}, "neighbours_ang": "3 Zn at 2.411, 1 Zn at 2.413", "move_off_the_site_ang": 0.01, "bader_charge_e": -0.96, "gap_on_a_mesh_that_misses_the_band_edges_eV": 2.34}}, {"height_ang": -11.05, "segregation_energy_eV": {"r2SCAN": 0.0}, "r2SCAN": {"without_the_guest": {"stacking": "cubic", "neighbours_ang": "4 Zn at 2.648", "bader_charge_e": -0.61}, "neighbours_ang": "3 Zn at 2.410, 1 Zn at 2.412", "move_off_the_site_ang": 0.0, "bader_charge_e": -0.96, "gap_on_a_mesh_that_misses_the_band_edges_eV": 2.33}}, {"height_ang": 13.69, "role": "the reference", "stands_at_eV": 0.0, "r2SCAN": {"without_the_guest": {"stacking": "cubic", "neighbours_ang": "4 Zn at 2.648", "bader_charge_e": -0.61}, "neighbours_ang": "2 Zn at 2.409, 2 Zn at 2.412", "move_off_the_site_ang": 0.0, "bader_charge_e": -0.96, "gap_on_a_mesh_that_misses_the_band_edges_eV": 2.33}}], "change_in_the_fault's_energy_for_each_percent_of_those_sites_mJ_per_m2": {"about": "It's an estimate for dilute guests spread at random, with no segregation. One part sums the energies on the 3 atomic planes of Te nearest the fault, and is uncertain by about 0.1, from the reference alone. The other is from the clean fault's energies in the DFT code under biaxial strains of ±2%, as each per cent changes the lattice by −0.119%, taken as alike along all axes.", "r2SCAN": -0.1, "its_parts": {"from_the_sites": 0.4, "from_the_lattice": -0.4}}, "relaxation_volume_at_the_reference_from_the_cell's_pressure_r2SCAN_ang3": -20.4, "clean_fault_r2SCAN": {"energy_mJ_per_m2": 22.3, "expansion_along_the_normal_ang": 0.034, "volume_for_each_site_ang3": 28.61}, "perfect_crystal_r2SCAN": {"space_group": "F-43m (216)", "unstrained_cell_to_which_the_indices_refer": {"a_ang": 6.114, "b_ang": 6.114, "c_ang": 6.114, "alpha": 90.0, "beta": 90.0, "gamma": 90.0}, "bulk_modulus_at_fixed_shape_and_sites_GPa": 50, "unstrained_gap_eV": 1.8}, "structures_r2SCAN": {"about": "The atoms are those nearest the guest, in Å from it, with z along the fault's normal.", "cell_ang": [[12.97, -7.488, 0.0], [0.0, 14.977, 0.0], [0.0, 0.0, 28.275]], "at_a_height_of_-0.45_ang": ["S 0.000 0.000 0.000", "Zn 1.969 1.138 0.805", "Zn 0.000 -2.275 0.805", "Zn -1.970 1.137 0.804", "Zn 0.000 0.000 -2.417", "Te 2.127 3.689 -0.006", "Te 4.258 -0.002 -0.006", "Te -2.132 -3.686 -0.006", "Te 2.131 -3.686 -0.006", "Te -4.258 -0.002 -0.006", "Te -2.127 3.689 -0.006", "Te 0.000 -2.457 3.482", "Te 2.129 1.229 3.482", "Te -2.128 1.229 3.481", "Te 0.000 -2.454 -3.489", "Te 2.126 1.227 -3.489", "Te -2.126 1.228 -3.489", "Zn 0.000 0.000 4.453"], "at_the_reference": ["S 0.000 0.000 0.000", "Zn 0.001 -0.001 -2.407", "Zn 1.970 -1.137 0.799", "Zn -1.970 -1.138 0.801", "Zn 0.001 2.275 0.800", "Te -2.127 -1.229 3.468", "Te 2.126 1.227 -3.470", "Te 0.001 2.457 3.467", "Te 2.129 -1.229 3.467", "Te -2.125 1.227 -3.471", "Te 0.000 -2.455 -3.470", "Te -4.258 -0.001 0.001", "Te -2.129 3.688 0.002", "Te 2.130 3.689 0.002", "Te -2.130 -3.689 0.002", "Te 2.131 -3.689 0.003", "Te 4.261 -0.001 0.002"]}, "run_times": ["r²SCAN relaxation of the perfect crystal, in the DFT code (2 atoms): 9 s on 8 vCPUs (AMD EPYC).", "r²SCAN relaxation of a fault, with single points of it and of the perfect crystal, in the DFT code (16 atoms): 59 s on 16 vCPUs (AMD EPYC).", "a search of a guest's sites and forms on the learned potential PET-MAD (192 atoms): 70 s on 16 vCPUs (Intel Xeon).", "r²SCAN runs of the wide cell without a guest, in the DFT code, 2 runs (192 atoms): 198 to 347 s each on 16 vCPUs (Intel Xeon).", "r²SCAN relaxation and single point of a guest at one site, in the DFT code, 5 runs (192 atoms): 563 to 759 s each on 16 vCPUs (AMD EPYC, Intel Xeon).", "HSE06 single points on r²SCAN's structures, in the DFT code (192 atoms): 4,409 s on 32 vCPUs (AMD EPYC).", "PBEsol search for the perfect crystal's volume, in the DFT code (2 atoms): 5 s on 8 vCPUs (AMD EPYC).", "PBEsol single points on r²SCAN's structures, in the DFT code, 4 runs (192 atoms): 232 to 311 s each on 16 vCPUs (AMD EPYC, Intel Xeon)."]}